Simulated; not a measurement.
{"property": "segregation of a dopant, solute or vacancy to a planar fault", "host": "NiAl", "host_structure": "B2", "fault": "antiphase boundary on (1 1 2), with a shift of 1/2[1 1 -1]", "guest": "Nb on a site of Ni", "series": ["Guests on sites of Ni at the antiphase boundary on (1 1 2), with a shift of 1/2[1 1 -1] in B2 NiAl"], "definition": "A segregation energy is that of the cell with the guest at a site, less that with it at the reference, 12.3 Å from the fault's middle. A negative one means that the fault binds the guest.", "method": "r²SCAN, with plane waves and PAW, in a fixed periodic cell of 168 sites, in which the faults lie 25 Å apart and the guest 8.1 Å from its images. The learned potential PET-MAD, which knows no charge, relaxed 15 starts, with the guest or its neighbours pushed off each site. r²SCAN relaxed every atom, from each ideal site, keeping each start's symmetry. The plane waves faded out smoothly about a cutoff of 480 eV, with Gaussian smearing of 0.2 eV, and energies are taken to zero width. It was relaxed on 3×3×1 k-points, and its energy is on 9×7×2. The DFT code's search for lower electronic states ran on each final structure, on the coarser mesh, and included magnetic ones. PBEsol and RPBE repeated the main sites as single points on r²SCAN's structures, at 360 and 360 eV. The structures were scaled by 0.999 for PBEsol and 1.018 for RPBE, which brings the pure host to that functional's own volume. There is no spin–orbit coupling, and no vibration or temperature. Neighbours are listed out to 3.03 Å, or to 1.22 times the nearest one's distance if that is more.", "known_errors": "These segregation energies haven't been checked against measurements. Wider or longer cells, or denser k-meshes, moved the energies of ten substitutional solutes in nonmagnetic elemental metals by 0.005 eV (5%) on average, and at most by 0.02. Larger cells weren't tried in compounds. A search with three times the starts and no symmetry changed one of 13 cases drawn at random, none of them an interstitial, by over 0.01 eV. That was Ni in TiN, by 0.06, which can leave its site in several directions. A metal's expansion is an estimate, corrected by the finer mesh's stress and a guessed stiffness, and can differ by 0.05 Å from its relaxed structure's.", "doubts": ["Some of these results are doubtful; see the notes after them."], "segregation_energy_on_the_site_nearest_the_fault's_middle_eV": {"r2SCAN": -1.195, "PBEsol": -1.14, "RPBE": -1.039}, "agreement": "The methods agree on the sign. They span 0.156, or 14% of their mean size.", "sites": [{"height_ang": -0.52, "segregation_energy_eV": {"r2SCAN": -1.195, "PBEsol": -1.14, "RPBE": -1.039}, "r2SCAN": {"without_the_guest": {"neighbours_ang": "2 Al at 2.458, 1 Al at 2.471, 1 Al at 2.496, 1 Ni at 2.552, 1 Al at 2.602, 2 Ni at 2.605, 2 Al at 2.738, 1 Ni at 2.805, 1 Al at 2.982", "bader_charge_e": -1.52}, "neighbours_ang": "1 Ni at 2.537, 1 Al at 2.578, 2 Ni at 2.588, 1 Al at 2.662, 2 Al at 2.678, 1 Al at 2.712, 2 Al at 2.837, 2 Ni at 2.897, 1 Al at 2.922, 1 Ni at 3.041", "move_off_the_site_ang": 0.18, "bader_charge_e": -0.3, "segregation_on_the_coarser_mesh_eV": -1.174}}, {"height_ang": -1.81, "segregation_energy_eV": {"r2SCAN": -0.447, "PBEsol": -0.427, "RPBE": -0.386}, "r2SCAN": {"without_the_guest": {"neighbours_ang": "3 Al at 2.423, 1 Al at 2.448, 2 Al at 2.476, 1 Al at 2.513, 1 Ni at 2.552, 2 Ni at 2.800, 1 Ni at 2.851", "bader_charge_e": -1.92}, "neighbours_ang": "1 Ni at 2.499, 2 Al at 2.583, 1 Al at 2.606, 1 Al at 2.638, 2 Al at 2.654, 1 Al at 2.712, 2 Ni at 2.893, 1 Ni at 2.909, 1 Al at 2.914, 1 Ni at 2.916", "move_off_the_site_ang": 0.25, "segregation_on_the_coarser_mesh_eV": -0.432}}, {"height_ang": -2.9, "segregation_energy_eV": {"r2SCAN": -0.134}, "r2SCAN": {"without_the_guest": {"neighbours_ang": "1 Al at 2.462, 1 Al at 2.468, 2 Al at 2.483, 3 Al at 2.491, 1 Al at 2.513, 2 Ni at 2.800, 1 Ni at 2.805, 1 Ni at 2.880, 2 Ni at 2.900", "bader_charge_e": -1.84}, "neighbours_ang": "1 Al at 2.585, 1 Al at 2.595, 3 Al at 2.627, 2 Al at 2.636, 1 Al at 2.645, 1 Ni at 2.777, 2 Ni at 2.793, 1 Ni at 2.894, 2 Ni at 2.911", "move_off_the_site_ang": 0.02, "moment_muB": 0.52, "segregation_on_the_coarser_mesh_eV": -0.125}}, {"height_ang": -11.11, "segregation_energy_eV": {"r2SCAN": -0.016}, "r2SCAN": {"without_the_guest": {"neighbours_ang": "6 Al at 2.479, 2 Al at 2.482, 5 Ni at 2.864, 1 Ni at 2.869", "bader_charge_e": -1.94}, "neighbours_ang": "2 Al at 2.588, 5 Al at 2.603, 1 Al at 2.606, 2 Ni at 2.868, 2 Ni at 2.878, 1 Ni at 2.900, 1 Ni at 2.909", "move_off_the_site_ang": 0.01, "bader_charge_e": -1.19, "segregation_on_the_coarser_mesh_eV": -0.009}}, {"height_ang": -12.29, "role": "the reference", "stands_at_eV": 0.0, "r2SCAN": {"without_the_guest": {"neighbours_ang": "8 Al at 2.480, 6 Ni at 2.864", "bader_charge_e": -1.94}, "neighbours_ang": "2 Al at 2.588, 6 Al at 2.602, 4 Ni at 2.873, 2 Ni at 2.903", "move_off_the_site_ang": 0.0, "bader_charge_e": -1.2}}], "relaxation_volume_at_the_reference_from_the_cell's_pressure_r2SCAN_ang3": 11.9, "clean_fault_r2SCAN": {"energy_mJ_per_m2": 826, "expansion_along_the_normal_ang": 0.14, "volume_for_each_site_ang3": 11.81}, "perfect_crystal_r2SCAN": {"space_group": "Pm-3m (221)", "unstrained_cell_to_which_the_indices_refer": {"a_ang": 2.864, "b_ang": 2.864, "c_ang": 2.864, "alpha": 90.0, "beta": 90.0, "gamma": 90.0}, "bulk_modulus_at_fixed_shape_and_sites_GPa": 176}, "structures_r2SCAN": {"about": "The atoms are those nearest the guest, in Å from it, with z along the fault's normal.", "cell_ang": [[8.1, 0.0, 0.0], [0.0, 9.921, 0.0], [-2.025, -2.5, 24.695]], "at_a_height_of_-0.52_ang": ["Nb 0.000 0.000 0.000", "Ni 0.000 -0.768 2.418", "Al 0.002 2.568 -0.235", "Ni -2.081 1.039 1.135", "Ni 2.083 1.040 1.133", "Al -0.001 -2.651 -0.244", "Al -2.086 -0.886 -1.426", "Al 2.088 -0.883 -1.426", "Al 0.001 0.789 -2.594", "Al -2.080 -1.496 1.216", "Al 2.081 -1.496 1.216", "Ni -1.987 1.601 -1.371", "Ni 1.989 1.602 -1.372", "Al 0.001 1.713 2.367", "Ni 0.002 -1.699 -2.522", "Al 0.001 -3.286 2.341", "Al -2.019 0.099 3.518", "Al 2.020 0.100 3.517", "Ni 4.052 -0.237 -0.079", "Ni 0.002 3.288 -2.546", "Ni 2.026 -3.379 -1.409", "Ni -2.025 -3.382 -1.410", "Ni -2.037 -0.045 -3.734", "Ni 2.040 -0.044 -3.735", "Al -2.071 3.514 1.232", "Al 2.075 3.515 1.231"], "at_the_reference": ["Nb 0.000 0.000 0.000", "Al -0.002 -2.588 -0.008", "Al 0.002 2.588 0.008", "Al -2.112 -0.882 -1.238", "Al -2.112 0.879 1.239", "Al 2.112 -0.879 -1.239", "Al 2.112 0.882 1.238", "Al 0.002 0.842 -2.463", "Al -0.002 -0.842 2.463", "Ni -2.035 1.644 -1.186", "Ni 2.035 -1.644 1.186", "Ni -2.038 -1.645 1.185", "Ni 2.038 1.645 -1.185", "Ni 0.000 -1.676 -2.370", "Ni 0.000 1.676 2.370", "Ni 4.050 0.000 0.000", "Ni 0.000 3.308 -2.370", "Ni 0.000 -3.308 2.370", "Ni -2.040 3.349 1.196", "Ni 2.040 -3.349 -1.196", "Ni -2.042 -3.352 -1.197", "Ni 2.042 3.352 1.197", "Ni -2.040 -0.028 -3.564", "Ni 2.040 0.028 3.564", "Ni -2.042 0.027 3.566", "Ni 2.042 -0.027 -3.566"]}, "notes_on_the_results": {"doubts": ["The guest made whole atomic planes slide, by up to 0.24 Å, which a lone guest couldn't do, so its energy there may be too low."]}, "run_times": ["r²SCAN relaxation of the perfect crystal, in the DFT code (2 atoms): 16 s on 8 vCPUs (AMD EPYC).", "a search of a boundary's structures on the learned potential PET-MAD (42 atoms): 54 s on 16 vCPUs (AMD EPYC).", "r²SCAN relaxation of a fault, with single points of it and of the perfect crystal, in the DFT code (42 atoms): 952 s on 16 vCPUs (AMD EPYC).", "a search of a guest's sites and forms on the learned potential PET-MAD (168 atoms): 76 s on 16 vCPUs (AMD EPYC).", "r²SCAN runs of the wide cell without a guest, in the DFT code, 2 runs (168 atoms): 528 to 805 s each on 16 vCPUs (AMD EPYC 9755, Intel Xeon 6975P-C).", "r²SCAN relaxation and single point of a guest at one site, in the DFT code, 5 runs (168 atoms): 1,406 to 6,405 s each on 32 vCPUs (AMD EPYC, AMD EPYC 9755).", "PBEsol search for the perfect crystal's volume, in the DFT code (2 atoms): 5 s on 8 vCPUs (AMD EPYC).", "PBEsol single points on r²SCAN's structures, in the DFT code, 3 runs (168 atoms): 641 to 1,194 s each on 16 vCPUs (AMD EPYC 9755).", "RPBE search for the perfect crystal's volume, in the DFT code (2 atoms): 7 s on 8 vCPUs (AMD EPYC).", "RPBE single points on r²SCAN's structures, in the DFT code (168 atoms): 653 s on 16 vCPUs (Intel Xeon 6975P-C).", "RPBE single points on r²SCAN's structures, in the DFT code, 2 runs (168 atoms): 30 s each on one H100."]}